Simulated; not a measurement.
{"material": "P4₂/mnm MoO₂(100) on R-3m CaGa₂As₂(10-14)", "family": "metals on semiconductors and insulators", "design": {"substrate": "CaGa2As2", "film": "MoO2 P4_2/mnm", "fit": 1}, "method": "One abrupt interface between two stoichiometric slabs in vacuum, at 0 K, with the film strained to the substrate. Indices are on the axes of each space group's standard setting. Each crystal was relaxed beforehand in r²SCAN+rVV10 in VASP. The learned potential PET-MAD ranked its faces and endings, and with D3 chose the arrangement, and but for magnetic metals and some other magnets set the film's thinning and inner displacements and each slab's far face, which DFT holds as they are. r²SCAN+rVV10 in our DFT code (PAW, 480 eV, dipole correction) relaxed up to 6 Å on each side of the interface, and the same atoms of each slab alone, for up to three pairs of endings. The values are those of the pair with the highest work of separation less the cost of its two cuts, which is the potential's less what the bare slabs gain in DFT. Band edges are those of the unstrained bulk crystals in HSE06, plus any spin–orbit shift from r²SCAN in VASP, lined up by the atoms' potentials in each slab's middle, and followed to the interface along any field there.", "check_against_measurements": {"summary": "The barriers were compared with published measurements on 249 pairs, whatever face was measured and with a pair's two barriers related by its measured gap, and were 0.45 eV off for electrons and 0.53 for holes (root mean square), with the largest misses on wide gaps. Their differences between two substrates under one metal beat predicting none, though for electrons only narrowly without the gaps of over 5 eV, but those between two metals on one substrate didn't: they were 0.44 eV off against 0.38, though 70% of those measured at 0.2 eV or more had the right sign. The works were compared with those of 62 pairs, mostly from liquid drops on ceramics or glass and then raised by 28% (the median by which the solid metals' calculated surface energies exceed their liquids' measured surface tensions), and were 0.76 J/m² too high on average, most of all on nitrides, SiC and diamond, and their differences were worse than predicting none (1.04 against 0.54 J/m²). The dipole is unchecked. Where two metals' barriers were calculated to differ by 0.65 eV or more, the measured difference was typically a third of that, so a ranking of metals is the calculation's, and may not hold in real contacts. The 25 electron barriers that were calculated at 0.6 eV or less, with 1.5 eV or more for holes, were 0.5 eV too low on average. About a fifth of the library was added after this comparison: most of its magnets, ordered alloys and semimetals, every crystal of over 24 atoms, and those with Pr, Nd or a noble gas. Eleven electron barriers with those metals, seven of them Cr's, were then 0.77 eV off, or 0.43 without Cr on BN, which was 2.2 eV too low. Three more were stopped unfinished.", "properties": {"electron barrier": {"bar": "missed, with an error in a change of substrate of 0.63 eV, against a bar of 0.40 and 1.31 for predicting no change", "least_change_taken_as_resolved": "0.65 eV"}, "hole barrier": {"bar": "missed, with an error in a change of substrate of 0.80 eV, against a bar of 0.40 and 1.71 for predicting no change", "least_change_taken_as_resolved": "0.8 eV"}}, "failed": {"a barrier's change between two metals on one substrate": "an error of 0.44 eV, against a bar of 0.40 and 0.38 for predicting no change", "work of separation": "an error in a change of 1.04 J/m², against a bar of 0.45 and 0.54 for predicting no change"}}, "known_limit": "Against measurements of liquid metals on crystals with a gap, this method's works of separation did worse than predicting no change. They are those of ideal, clean faces, and can be many times the measured ones, above all on diamond, SiC and nitrides. Our DFT code often warns that a k-mesh, which is shifted off Γ, lacks the crystal's symmetry. For 107 bulk crystals with that warning, the HSE06 gaps were within 0.1 eV of VASP's. Its effect on the slabs is untested.", "warnings": ["MoO₂ is taken to have no magnetic order, and so has no spin here, whether or not r²SCAN would give it a moment.", "Nothing tests how far the two crystals would react in time, or whether this interface could be grown. Other faces, endings or oxygen contents can give very different values."], "caution": "Some of these results are doubtful; see the notes after them.", "substrate": {"formula": "CaGa2As2", "space_group": "R-3m", "lattice_lengths_A": [3.976, 3.976, 24.89], "face": "(10-14)", "cells_in_the_ending": 1, "outer_planes_before_relaxing": "Ga, CaAs₂ at 0.6 Å, Ga at 1.2 Å", "on_the_relaxed_bare_face": "each element's outermost atom lies at a depth of 0.0 Å for As, 0.1 Å for Ga and 0.2 Å for Ca", "hse06_gap_eV": 0.4, "r2scan_rvv10_gap_without_spin_orbit_coupling_eV": 0.18, "spin_orbit_coupling_included": true, "bare_ionisation_energy_eV": 3.23, "bare_electron_affinity_eV": 2.83}, "film": {"formula": "MoO2", "space_group": "P4_2/mnm", "lattice_lengths_A": [4.912, 4.912, 2.706], "face": "(100)", "cells_in_the_ending": 1, "outer_planes_before_relaxing": "O, Mo at 1.1 Å, O at 2.1 Å, O at 2.5 Å", "on_the_relaxed_bare_face": "each element's outermost atom lies at a depth of 0.0 Å for O and 1.3 Å for Mo", "note": "The lattice lengths are the unstrained crystal's, and the bare levels the strained film's.", "bare_work_function_eV": 6.29}, "fit": "6 cells of MoO₂(100) on 2 of CaGa₂As₂(10-14), with [001] along [1-210], in 75.4 Å² and 170 atoms; the film is strained by −2.0% and −3.5% in the plane and +3.1% along its normal", "values": {"electron_barrier_eV": 1.1, "hole_barrier_eV": -0.7, "work_of_separation_J_per_m2": 1.08, "shortest_distance_across_A": 1.97, "interface_dipole_eV": 2.36}, "standard_errors": {"electron_barrier_eV": 0.7, "hole_barrier_eV": 0.7, "interface_dipole_eV": 0.7}, "definitions": {"electron_barrier_eV": "The substrate's conduction edge less the Fermi level.", "hole_barrier_eV": "The Fermi level less the substrate's valence edge.", "work_of_separation_J_per_m2": "The energy to part the interface into two relaxed slabs, with the film still strained.", "shortest_distance_across_A": "The shortest distance between an atom of the substrate and one of the film.", "interface_dipole_eV": "How far joining raises the film's levels against the substrate's, from where a common vacuum level puts them.", "standard_errors": "Rough allowances for tied endings, a field in a slab, charge in r²SCAN's bands or a semimetal's gap on the k-mesh. They aren't statistical, and leave out the method's own error."}, "search": ["the learned potential PET-MAD, with D3's dispersion, relaxed 32 placings, and has a work of separation of 0.97 J/m² for this one", "CaGa₂As₂ ends, before relaxing and in one cell of its face, in Ga, CaAs₂ at 0.6 Å, Ga at 1.2 Å", "MoO₂ ends, before relaxing and in one cell of its face, in O, Mo at 1.1 Å, O at 2.1 Å, O at 2.5 Å"], "other_endings": [], "bonding": "shortest distance across 1.97 Å (O–Ga, the film's atom first); contacts within 1.17 times their covalent radii and 0.7 Å of both atoms' shortest: O–Ga 2.7 per nm² at 1.97–2.01 Å, O–Ca 4.0 per nm² at 2.23–2.52 Å", "structure": {"cell_A": [[7.952, 0.0, 0.0], [0.0, 9.482, 0.0], [0.0, 0.0, 50.4]], "symbols": "Ga As Ca As Ga Ga As Ca As Ga Ga As Ca As Ga Ga As Ca As Ga Ga As Ca As Ga Ga As Ca As Ga Ga As Ca As Ga Ga As Ca As Ga Ga As Ca As Ga Ga As Ca As Ga Ga As Ca As Ga Ga As Ca As Ga Ga As Ca As Ga Ga As Ca As Ga Ga As Ca As Ga Ga As Ca As Ga O Mo O O Mo O O Mo O O Mo O O Mo O O Mo O O Mo O O Mo O O Mo O O Mo O O Mo O O Mo O O Mo O O Mo O O Mo O O Mo O O Mo O O Mo O O Mo O O Mo O O Mo O O Mo O O Mo O O Mo O O Mo O O Mo O O Mo O O Mo O O Mo O O Mo O", "substrate_atoms": 80, "positions_from_the_learned_potential_A": [[1.99, 3.6, 6.96], [7.95, 5.05, 6.94], [1.98, 7.29, 7.1], [3.97, 9.4, 7.06], [1.99, 1.24, 7.63], [3.98, 5.27, 9.52], [1.99, 6.71, 10.02], [7.95, 8.96, 10.05], [1.99, 1.69, 10.17], [0.0, 3.14, 10.68], [1.99, 6.95, 12.51], [0.0, 8.4, 13.02], [1.99, 1.15, 13.09], [3.98, 3.38, 13.17], [1.99, 4.83, 13.68], [3.98, 8.61, 15.52], [1.99, 0.58, 16.03], [-0.0, 2.81, 16.11], [1.99, 5.05, 16.18], [0.0, 6.49, 16.69], [1.99, 0.8, 18.53], [0.0, 2.25, 19.04], [1.99, 4.48, 19.12], [3.98, 6.71, 19.2], [1.99, 8.16, 19.71], [3.98, 2.47, 21.55], [1.99, 3.91, 22.06], [-0.0, 6.15, 22.13], [1.99, 8.38, 22.21], [0.0, 0.35, 22.72], [1.98, 4.17, 24.58], [7.94, 5.61, 25.02], [2.0, 7.84, 25.19], [3.96, 0.62, 25.2], [2.0, 2.05, 25.81], [4.0, 5.96, 27.55], [1.98, 7.27, 27.99], [0.04, 9.44, 28.5], [2.01, 2.34, 28.28], [7.86, 3.72, 28.6], [5.96, 3.6, 6.96], [3.98, 5.05, 6.94], [5.96, 7.29, 7.1], [7.95, 9.4, 7.06], [5.96, 1.24, 7.63], [0.0, 5.27, 9.52], [5.97, 6.71, 10.02], [3.98, 8.96, 10.05], [5.97, 1.69, 10.17], [3.98, 3.14, 10.68], [5.96, 6.95, 12.51], [3.98, 8.4, 13.02], [5.96, 1.15, 13.09], [7.95, 3.38, 13.17], [5.96, 4.83, 13.68], [7.95, 8.61, 15.52], [5.96, 0.58, 16.03], [3.98, 2.81, 16.11], [5.96, 5.05, 16.18], [3.98, 6.49, 16.69], [5.96, 0.8, 18.53], [3.98, 2.25, 19.04], [5.96, 4.48, 19.12], [7.95, 6.71, 19.2], [5.96, 8.16, 19.71], [7.95, 2.47, 21.55], [5.96, 3.91, 22.06], [3.98, 6.15, 22.13], [5.96, 8.38, 22.21], [3.98, 0.35, 22.72], [5.97, 4.16, 24.56], [3.98, 5.6, 25.01], [5.96, 7.87, 25.22], [0.02, 0.62, 25.2], [5.96, 2.02, 25.72], [7.91, 5.97, 27.57], [5.94, 7.36, 28.04], [3.86, 9.42, 28.78], [5.96, 2.18, 28.14], [4.11, 3.73, 28.61], [4.76, 3.96, 43.46], [3.43, 4.16, 42.1], [4.76, 0.59, 41.23], [3.43, 2.89, 40.75], [4.76, 1.81, 39.6], [3.43, 0.72, 38.57], [4.76, 3.1, 38.2], [3.43, 4.17, 37.1], [4.76, 0.52, 36.05], [3.44, 2.9, 35.62], [4.76, 1.79, 34.63], [3.4, 0.69, 33.5], [4.77, 2.94, 32.98], [3.52, 4.15, 32.11], [4.75, 9.37, 30.86], [4.76, 8.7, 43.46], [3.43, 8.9, 42.1], [4.76, 5.33, 41.23], [3.43, 7.63, 40.75], [4.76, 6.56, 39.6], [3.43, 5.46, 38.57], [4.76, 7.84, 38.2], [3.43, 8.91, 37.1], [4.76, 5.26, 36.02], [3.42, 7.63, 35.59], [4.79, 6.52, 34.56], [3.47, 5.44, 33.43], [4.77, 7.81, 32.95], [3.32, 8.95, 32.15], [4.65, 4.06, 30.54], [7.41, 3.96, 43.46], [6.08, 4.16, 42.1], [7.41, 0.59, 41.23], [6.08, 2.89, 40.75], [7.41, 1.81, 39.6], [6.08, 0.72, 38.57], [7.41, 3.1, 38.2], [6.08, 4.17, 37.1], [7.41, 0.52, 36.06], [6.08, 2.89, 35.63], [7.42, 1.78, 34.62], [6.11, 0.66, 33.51], [7.38, 2.95, 32.98], [6.07, 4.08, 32.01], [7.41, 9.23, 30.67], [7.41, 8.7, 43.46], [6.08, 8.9, 42.1], [7.41, 5.33, 41.23], [6.08, 7.63, 40.75], [7.41, 6.56, 39.6], [6.08, 5.46, 38.57], [7.41, 7.84, 38.2], [6.08, 8.91, 37.1], [7.4, 5.25, 36.03], [6.09, 7.65, 35.6], [7.37, 6.49, 34.58], [6.07, 5.42, 33.42], [7.42, 7.7, 32.93], [6.18, 8.95, 32.14], [7.48, 4.06, 30.54], [2.1, 3.96, 43.46], [0.78, 4.16, 42.1], [2.11, 0.59, 41.23], [0.78, 2.89, 40.75], [2.11, 1.81, 39.6], [0.78, 0.72, 38.57], [2.11, 3.1, 38.2], [0.78, 4.17, 37.1], [2.11, 0.53, 36.05], [0.77, 2.91, 35.62], [2.09, 1.81, 34.61], [0.79, 0.69, 33.51], [2.1, 3.09, 33.04], [0.68, 4.15, 32.11], [2.16, 9.18, 30.65], [2.1, 8.7, 43.46], [0.78, 8.9, 42.1], [2.11, 5.33, 41.23], [0.78, 7.63, 40.75], [2.11, 6.56, 39.6], [0.78, 5.46, 38.57], [2.11, 7.84, 38.2], [0.78, 8.91, 37.1], [2.11, 5.25, 36.02], [0.79, 7.62, 35.59], [2.1, 6.51, 34.6], [0.75, 5.42, 33.45], [2.1, 7.66, 32.93], [0.8, 8.93, 32.1], [2.1, 4.5, 30.86]], "relaxed_positions_A": [[1.99, 3.6, 6.96], [7.95, 5.05, 6.94], [1.98, 7.29, 7.1], [3.97, 9.4, 7.06], [1.99, 1.24, 7.63], [3.98, 5.27, 9.52], [1.99, 6.71, 10.02], [7.95, 8.96, 10.05], [1.99, 1.69, 10.17], [0.0, 3.14, 10.68], [1.99, 6.95, 12.51], [0.0, 8.4, 13.02], [1.99, 1.15, 13.09], [3.98, 3.38, 13.17], [1.99, 4.83, 13.68], [3.98, 8.61, 15.52], [1.99, 0.58, 16.03], [0.0, 2.81, 16.11], [1.99, 5.05, 16.18], [0.0, 6.49, 16.69], [1.99, 0.8, 18.53], [0.0, 2.25, 19.04], [1.99, 4.48, 19.12], [3.98, 6.71, 19.2], [1.99, 8.16, 19.71], [3.98, 2.47, 21.55], [1.99, 3.91, 22.06], [0.0, 6.15, 22.13], [1.99, 8.38, 22.21], [0.0, 0.35, 22.72], [1.99, 4.19, 24.55], [7.94, 5.62, 25.02], [1.99, 7.87, 25.21], [3.96, 0.64, 25.22], [2.0, 2.08, 25.8], [3.98, 6.08, 27.5], [1.96, 7.31, 28.11], [0.04, 9.58, 28.41], [2.01, 2.48, 28.25], [7.88, 3.82, 28.51], [5.96, 3.6, 6.96], [3.98, 5.05, 6.94], [5.96, 7.29, 7.1], [7.95, 9.4, 7.06], [5.96, 1.24, 7.63], [0.0, 5.27, 9.52], [5.97, 6.71, 10.02], [3.98, 8.96, 10.05], [5.97, 1.69, 10.17], [3.98, 3.14, 10.68], [5.96, 6.95, 12.51], [3.98, 8.4, 13.02], [5.96, 1.15, 13.09], [7.95, 3.38, 13.17], [5.96, 4.83, 13.68], [7.95, 8.61, 15.52], [5.96, 0.58, 16.03], [3.98, 2.81, 16.11], [5.96, 5.05, 16.18], [3.98, 6.49, 16.69], [5.96, 0.8, 18.53], [3.98, 2.25, 19.04], [5.96, 4.48, 19.12], [7.95, 6.71, 19.2], [5.96, 8.16, 19.71], [7.95, 2.47, 21.55], [5.96, 3.91, 22.06], [3.98, 6.15, 22.13], [5.96, 8.38, 22.21], [3.98, 0.35, 22.72], [5.96, 4.18, 24.54], [3.98, 5.62, 25.03], [5.96, 7.89, 25.24], [0.02, 0.65, 25.21], [5.96, 2.04, 25.71], [7.91, 6.06, 27.49], [5.96, 7.37, 28.15], [3.82, 9.57, 28.64], [5.97, 2.32, 28.12], [4.1, 3.86, 28.55], [4.84, 3.95, 43.24], [3.52, 4.15, 41.89], [4.84, 0.58, 41.02], [3.52, 2.88, 40.54], [4.84, 1.81, 39.39], [3.52, 0.72, 38.36], [4.85, 3.1, 37.99], [3.52, 4.16, 36.89], [4.84, 0.54, 35.85], [3.53, 2.91, 35.38], [4.86, 1.78, 34.41], [3.52, 0.58, 33.37], [4.85, 2.85, 32.67], [3.5, 4.12, 31.95], [4.84, 9.39, 30.62], [4.84, 8.69, 43.24], [3.52, 8.89, 41.89], [4.84, 5.32, 41.02], [3.52, 7.62, 40.54], [4.84, 6.55, 39.39], [3.52, 5.46, 38.36], [4.85, 7.84, 37.99], [3.52, 8.9, 36.89], [4.85, 5.27, 35.82], [3.53, 7.65, 35.36], [4.87, 6.49, 34.37], [3.53, 5.34, 33.3], [4.86, 7.59, 32.61], [3.53, 8.9, 31.98], [4.74, 4.2, 30.43], [7.49, 3.95, 43.24], [6.17, 4.15, 41.89], [7.49, 0.58, 41.02], [6.17, 2.88, 40.54], [7.49, 1.81, 39.39], [6.17, 0.72, 38.36], [7.5, 3.1, 37.99], [6.17, 4.16, 36.89], [7.5, 0.54, 35.85], [6.18, 2.92, 35.38], [7.49, 1.77, 34.4], [6.18, 0.56, 33.34], [7.47, 2.85, 32.67], [6.15, 4.06, 31.85], [7.53, 9.39, 30.58], [7.49, 8.69, 43.24], [6.17, 8.89, 41.89], [7.49, 5.32, 41.02], [6.17, 7.62, 40.54], [7.49, 6.55, 39.39], [6.17, 5.46, 38.36], [7.5, 7.84, 37.99], [6.17, 8.9, 36.89], [7.5, 5.27, 35.82], [6.17, 7.65, 35.36], [7.48, 6.49, 34.36], [6.17, 5.3, 33.25], [7.52, 7.59, 32.61], [6.19, 8.89, 31.94], [7.54, 4.2, 30.42], [2.19, 3.95, 43.24], [0.87, 4.15, 41.89], [2.19, 0.58, 41.02], [0.87, 2.88, 40.54], [2.19, 1.81, 39.39], [0.87, 0.72, 38.36], [2.2, 3.1, 37.99], [0.87, 4.16, 36.89], [2.19, 0.54, 35.86], [0.86, 2.91, 35.38], [2.19, 1.77, 34.42], [0.88, 0.57, 33.34], [2.18, 2.88, 32.71], [0.86, 4.11, 31.93], [2.25, 9.38, 30.6], [2.19, 8.69, 43.24], [0.87, 8.89, 41.89], [2.19, 5.32, 41.02], [0.87, 7.62, 40.54], [2.19, 6.55, 39.39], [0.87, 5.46, 38.36], [2.2, 7.84, 37.99], [0.87, 8.9, 36.89], [2.2, 5.28, 35.82], [0.86, 7.65, 35.36], [2.19, 6.51, 34.38], [0.86, 5.33, 33.29], [2.21, 7.58, 32.61], [0.89, 8.89, 31.94], [2.19, 4.59, 30.61]], "largest_force_eV_per_A": 0.061}, "notes_on_the_results": {"warnings": ["The Fermi level has reached r²SCAN's own valence band, whose carriers hold it back, so the barriers are less sure. The edges are read just behind the relaxed atoms.", "A negative barrier's size isn't reliable, since the edges were corrected after the charge had settled, and the k-mesh misses the band's extremum. It means that there is little or no barrier, and that the other is about the gap."]}, "run_times": ["structure search with the learned potential PET-MAD and D3 (170 atoms): 270 s on 16 vCPUs (Intel Xeon).", "r²SCAN+rVV10 potentials and edges of a bulk crystal in our DFT code (5 atoms): 6 s on 16 vCPUs (AMD EPYC).", "HSE06 band edges of a bulk crystal in our DFT code (5 atoms): 18 s on 16 vCPUs (AMD EPYC).", "r²SCAN+rVV10 relaxation of a slab in our DFT code, 3 runs (80 to 170 atoms): 62 to 844 s each on 16 vCPUs (AMD EPYC).", "r²SCAN+rVV10 single point of a slab in our DFT code (170 atoms): 221 s on 60 vCPUs (AMD EPYC).", "r²SCAN+rVV10 single point of a slab in our DFT code, 2 runs (80 to 90 atoms): 77 to 83 s each on 16 vCPUs (AMD EPYC)."]}